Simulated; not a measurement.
{"material": "R-3m BaSiF₆(11-20) on P-6m2 InSe(0001)", "family": "junctions of semiconductors and insulators", "design": {"substrate": "InSe P-6m2", "film": "BaSiF6", "fit": 1}, "method": "One abrupt interface between two stoichiometric slabs in vacuum, at 0 K, with the film strained to the substrate. Indices are on the axes of each space group's standard setting. Each crystal was relaxed beforehand in r²SCAN+rVV10 in VASP. The learned potential PET-MAD ranked its faces and endings, and with D3 chose the arrangement, and but for magnetic metals and some other magnets set the film's thinning and inner displacements and each slab's far face, which DFT holds as they are. r²SCAN+rVV10 in our DFT code (PAW, 480 eV, dipole correction) relaxed up to 6 Å on each side of the interface, and the same atoms of each slab alone, for up to three pairs of endings. The values are those of the pair with the highest work of separation less the cost of its two cuts, which is the potential's less what the bare slabs gain in DFT. Band edges are those of the unstrained bulk crystals in HSE06, plus any spin–orbit shift from r²SCAN in VASP, lined up by the atoms' potentials in each slab's middle, and followed to the interface along any field there.", "check_against_measurements": {"summary": "The valence offsets were compared with published measurements on 103 pairs, whatever face was measured, and the conduction offsets on 40, many of them derived from measured gaps. They were 0.91 and 0.93 eV off (root mean square). Half of the valence offsets were within 0.38 eV, but 19 missed by over 1 eV, and the worst by 3.9 eV. Sorted afterwards, those with a face that is said to be made neutral by a partly filled plane, or with a warning of a field, did no better than predicting no change, and those with a gap of over 6 eV were about 1.2 eV off. The work and the dipole are unchecked. About a fifth of the library was added after this comparison: most of its magnets, ordered alloys and semimetals, every crystal of over 24 atoms, and those with Pr, Nd or a noble gas.", "properties": {"valence offset": {"bar": "missed, with a mean error in a change of 0.92 eV, against a bar of 0.35 and 1.76 for predicting no change", "least_change_taken_as_resolved": "0.95 eV"}, "conduction offset": {"bar": "missed, with a mean error in a change of 0.70 eV, against a bar of 0.35 and 1.42 for predicting no change", "least_change_taken_as_resolved": "0.95 eV"}}}, "warnings": ["Nothing tests how far the two crystals would react in time, or whether this interface could be grown. Other faces, endings or oxygen contents can give very different values."], "substrate": {"formula": "InSe", "space_group": "P-6m2", "lattice_lengths_A": [4.026, 4.026, 16.891], "face": "(0001)", "cells_in_the_ending": 1, "outer_planes_before_relaxing": "Se, In at 1.3 Å", "on_the_relaxed_bare_face": "each element's outermost atom lies at a depth of 0.0 Å for Se and 1.3 Å for In", "hse06_gap_eV": 1.1, "r2scan_rvv10_gap_without_spin_orbit_coupling_eV": 0.79, "spin_orbit_coupling_included": true, "bare_ionisation_energy_eV": 5.66, "bare_electron_affinity_eV": 4.56}, "film": {"formula": "BaSiF6", "space_group": "R-3m", "lattice_lengths_A": [7.131, 7.131, 6.939], "face": "(11-20)", "cells_in_the_ending": 1, "outer_planes_before_relaxing": "F₂, BaSiF₂ at 1.2 Å, F₂ at 2.4 Å", "on_the_relaxed_bare_face": "each element's outermost atom lies at a depth of 0.0 Å for F, 1.1 Å for Si and 1.3 Å for Ba", "note": "The lattice lengths are the unstrained crystal's, and the bare levels the strained film's.", "hse06_gap_eV": 10.32, "r2scan_rvv10_gap_without_spin_orbit_coupling_eV": 8.84, "spin_orbit_coupling_included": true, "bare_ionisation_energy_eV": 10.5, "bare_electron_affinity_eV": 0.19}, "fit": "3 cells of BaSiF₆(11-20) on 6 of InSe(0001), with [0001] along [1-100], in 84.2 Å² and 240 atoms; the film is strained by +0.5% and −2.2% in the plane and +0.9% along its normal", "values": {"valence_offset_eV": -4.75, "conduction_offset_eV": 4.46, "work_of_separation_J_per_m2": 0.2, "shortest_distance_across_A": 2.97, "interface_dipole_eV": 0.09, "alignment": "straddling (type I), with the lower conduction edge in InSe and the higher valence edge in InSe"}, "standard_errors": {}, "definitions": {"valence_offset_eV": "The film's valence edge less the substrate's.", "conduction_offset_eV": "The film's conduction edge less the substrate's.", "work_of_separation_J_per_m2": "The energy to part the interface into two relaxed slabs, with the film still strained.", "shortest_distance_across_A": "The shortest distance between an atom of the substrate and one of the film.", "interface_dipole_eV": "How far joining raises the film's levels against the substrate's, from where a common vacuum level puts them."}, "search": ["the learned potential PET-MAD, with D3's dispersion, relaxed 32 placings, and has a work of separation of 0.20 J/m² for this one", "InSe ends, before relaxing and in one cell of its face, in Se, In at 1.3 Å", "BaSiF₆ ends, before relaxing and in one cell of its face, in F₂, BaSiF₂ at 1.2 Å, F₂ at 2.4 Å"], "other_endings": [], "bonding": "shortest distance across 2.97 Å (F–Se, the film's atom first); contacts within 1.17 times their covalent radii and 0.7 Å of both atoms' shortest: none", "structure": {"cell_A": [[0.0, 6.973, 0.0], [-12.078, 0.0, 0.0], [0.0, 0.0, 67.2]], "symbols": "Se In In Se Se In In Se Se In In Se Se In In Se Se In In Se Se In In Se Se In In Se Se In In Se Se In In Se Se In In Se Se In In Se Se In In Se Se In In Se Se In In Se Se In In Se Se In In Se Se In In Se Se In In Se Se In In Se Se In In Se Se In In Se Se In In Se Se In In Se Se In In Se F F Ba Si F F F F F F Ba Si F F F F F F Ba Si F F F F F F Ba Si F F F F F F Ba Si F F F F F F Ba Si F F F F F F Ba Si F F F F F F Ba Si F F F F F F Ba Si F F F F F F Ba Si F F F F F F Ba Si F F F F F F Ba Si F F F F F F Ba Si F F F F F F Ba Si F F F F F F Ba Si F F F F F F Ba Si F F F F F F Ba Si F F F F F F Ba Si F F F F", "substrate_atoms": 96, "positions_from_the_learned_potential_A": [[-8.05, 0.01, 6.67], [-8.05, 2.33, 7.94], [-8.05, 2.32, 10.73], [-8.05, 0.0, 12.0], [-6.04, 1.16, 15.12], [-8.05, 0.0, 16.39], [-8.05, 0.0, 19.18], [-6.04, 1.16, 20.45], [-8.05, 0.0, 23.57], [-8.05, 2.32, 24.83], [-8.05, 2.32, 27.62], [-8.05, 0.0, 28.89], [-6.04, 1.16, 32.01], [-8.05, 0.0, 33.28], [-8.05, 6.96, 36.08], [-6.04, 1.14, 37.36], [-10.06, 3.49, 6.67], [-10.06, 5.82, 7.94], [-10.06, 5.81, 10.73], [-10.06, 3.49, 12.0], [-8.05, 4.65, 15.12], [-10.06, 3.49, 16.39], [-10.06, 3.49, 19.18], [-8.05, 4.65, 20.45], [-10.06, 3.49, 23.57], [-10.06, 5.81, 24.83], [-10.06, 5.81, 27.62], [-10.06, 3.49, 28.89], [-8.05, 4.65, 32.01], [-10.07, 3.49, 33.27], [-10.09, 3.47, 36.05], [-8.09, 4.63, 37.29], [-4.02, 0.01, 6.67], [-4.02, 2.33, 7.94], [-4.03, 2.32, 10.73], [-4.03, 0.0, 12.0], [-2.01, 1.16, 15.12], [-4.03, 0.0, 16.39], [-4.03, 0.0, 19.18], [-2.01, 1.16, 20.45], [-4.03, 0.0, 23.57], [-4.03, 2.32, 24.83], [-4.03, 2.32, 27.62], [-4.03, 0.0, 28.89], [-2.01, 1.16, 32.01], [-4.03, 0.0, 33.29], [-4.02, 6.97, 36.08], [-2.0, 1.18, 37.28], [-6.03, 3.49, 6.67], [-6.03, 5.82, 7.94], [-6.04, 5.81, 10.73], [-6.04, 3.49, 12.0], [-4.03, 4.65, 15.12], [-6.04, 3.49, 16.39], [-6.04, 3.49, 19.18], [-4.03, 4.65, 20.45], [-6.04, 3.49, 23.57], [-6.04, 5.81, 24.83], [-6.04, 5.81, 27.62], [-6.04, 3.49, 28.89], [-4.03, 4.65, 32.01], [-6.03, 3.48, 33.3], [-6.05, 3.48, 36.11], [-4.02, 4.66, 37.35], [-12.07, 0.01, 6.67], [-12.07, 2.33, 7.94], [-12.08, 2.32, 10.73], [0.0, 0.0, 12.0], [-10.06, 1.16, 15.12], [0.0, 0.0, 16.39], [0.0, 0.0, 19.18], [-10.06, 1.16, 20.45], [0.0, 0.0, 23.57], [-12.08, 2.32, 24.83], [-12.08, 2.32, 27.62], [0.0, 0.0, 28.89], [-10.06, 1.16, 32.01], [-12.07, 6.97, 33.29], [-12.07, 6.97, 36.09], [-10.05, 1.16, 37.34], [-2.01, 3.49, 6.67], [-2.01, 5.82, 7.94], [-2.01, 5.81, 10.73], [-2.01, 3.49, 12.0], [0.0, 4.65, 15.12], [-2.01, 3.49, 16.39], [-2.01, 3.49, 19.18], [0.0, 4.65, 20.45], [-2.01, 3.49, 23.57], [-2.01, 5.81, 24.83], [-2.01, 5.81, 27.62], [-2.01, 3.49, 28.89], [0.0, 4.65, 32.01], [-2.01, 3.49, 33.28], [-2.02, 3.5, 36.06], [-0.01, 4.63, 37.34], [-9.65, 2.84, 60.53], [-4.39, 5.38, 60.52], [-9.04, 5.27, 59.24], [-5.02, 6.43, 59.4], [-6.44, 5.47, 59.38], [-7.62, 2.74, 59.36], [-4.39, 5.43, 58.15], [-9.69, 2.79, 58.16], [-7.69, 5.12, 56.88], [-6.35, 3.12, 56.87], [-7.03, 0.63, 55.73], [-7.03, 4.12, 55.68], [-8.39, 3.12, 55.7], [-5.66, 5.11, 55.69], [-6.36, 3.11, 54.5], [-7.7, 5.11, 54.5], [-9.71, 2.79, 53.28], [-4.34, 5.44, 53.28], [-9.04, 5.28, 52.09], [-5.02, 6.44, 52.09], [-6.37, 5.43, 52.1], [-7.69, 2.8, 52.09], [-4.35, 5.44, 50.9], [-9.71, 2.79, 50.9], [-7.7, 5.11, 49.69], [-6.35, 3.12, 49.69], [-7.03, 0.63, 48.49], [-7.03, 4.11, 48.49], [-8.38, 3.1, 48.5], [-5.67, 5.13, 48.49], [-6.36, 3.11, 47.3], [-7.7, 5.11, 47.3], [-9.71, 2.79, 46.09], [-4.34, 5.44, 46.09], [-9.04, 5.28, 44.88], [-5.02, 6.44, 44.91], [-6.38, 5.44, 44.9], [-7.68, 2.78, 44.88], [-4.35, 5.44, 43.71], [-9.72, 2.79, 43.71], [-7.63, 5.13, 42.49], [-6.38, 3.11, 42.4], [-7.03, 0.67, 41.36], [-7.02, 4.16, 41.22], [-8.45, 3.22, 41.22], [-5.59, 5.1, 41.23], [-6.44, 3.15, 40.02], [-7.65, 5.27, 40.14], [-1.6, 5.16, 60.53], [-8.42, 0.73, 60.52], [-0.99, 0.62, 59.24], [-9.04, 1.78, 59.4], [-10.47, 0.82, 59.38], [-11.65, 5.07, 59.36], [-8.42, 0.78, 58.15], [-1.64, 5.11, 58.16], [-11.72, 0.47, 56.88], [-10.38, 5.44, 56.87], [-11.05, 2.95, 55.73], [-11.05, 6.44, 55.68], [-0.34, 5.45, 55.7], [-9.69, 0.46, 55.69], [-10.39, 5.44, 54.5], [-11.73, 0.46, 54.5], [-1.66, 5.11, 53.28], [-8.37, 0.79, 53.28], [-0.99, 0.63, 52.09], [-9.04, 1.79, 52.09], [-10.4, 0.78, 52.1], [-11.71, 5.13, 52.09], [-8.37, 0.79, 50.9], [-1.66, 5.11, 50.9], [-11.72, 0.47, 49.69], [-10.38, 5.44, 49.69], [-11.05, 2.95, 48.49], [-11.05, 6.44, 48.49], [-0.33, 5.43, 48.5], [-9.7, 0.48, 48.49], [-10.39, 5.44, 47.3], [-11.73, 0.46, 47.3], [-1.66, 5.11, 46.09], [-8.37, 0.79, 46.09], [-0.99, 0.62, 44.88], [-9.04, 1.79, 44.91], [-10.41, 0.8, 44.89], [-11.7, 5.11, 44.88], [-8.38, 0.79, 43.7], [-1.66, 5.11, 43.71], [-11.7, 0.45, 42.39], [-10.39, 5.43, 42.37], [-11.05, 2.94, 41.34], [-11.05, 6.43, 41.15], [-0.38, 5.43, 41.17], [-9.65, 0.45, 41.15], [-10.42, 5.39, 40.01], [-11.71, 0.49, 40.02], [-5.62, 0.51, 60.53], [-0.36, 3.06, 60.52], [-5.02, 2.94, 59.24], [-0.99, 4.11, 59.4], [-2.41, 3.15, 59.38], [-3.6, 0.42, 59.36], [-0.37, 3.1, 58.15], [-5.66, 0.46, 58.16], [-3.67, 2.79, 56.88], [-2.32, 0.79, 56.87], [-3.0, 5.28, 55.73], [-3.0, 1.79, 55.68], [-4.37, 0.8, 55.7], [-1.63, 2.79, 55.69], [-2.33, 0.79, 54.5], [-3.68, 2.79, 54.5], [-5.68, 0.47, 53.28], [-0.32, 3.12, 53.28], [-5.01, 2.95, 52.09], [-0.99, 4.11, 52.09], [-2.35, 3.1, 52.1], [-3.66, 0.48, 52.09], [-0.32, 3.11, 50.9], [-5.69, 0.46, 50.9], [-3.67, 2.79, 49.69], [-2.33, 0.79, 49.69], [-3.0, 5.28, 48.49], [-3.0, 1.79, 48.49], [-4.36, 0.78, 48.5], [-1.65, 2.8, 48.49], [-2.33, 0.79, 47.3], [-3.68, 2.79, 47.3], [-5.68, 0.47, 46.09], [-0.32, 3.12, 46.09], [-5.02, 2.95, 44.89], [-0.99, 4.11, 44.91], [-2.36, 3.12, 44.89], [-3.65, 0.46, 44.89], [-0.32, 3.11, 43.7], [-5.7, 0.47, 43.71], [-3.64, 2.77, 42.42], [-2.39, 0.75, 42.48], [-3.0, 5.21, 41.37], [-3.0, 1.72, 41.23], [-4.44, 0.79, 41.25], [-1.58, 2.67, 41.21], [-2.4, 0.61, 40.14], [-3.6, 2.74, 40.04]], "relaxed_positions_A": [[-8.05, 0.01, 6.67], [-8.05, 2.33, 7.94], [-8.05, 2.32, 10.73], [-8.05, 0.0, 12.0], [-6.04, 1.16, 15.12], [-8.05, 0.0, 16.39], [-8.05, 0.0, 19.18], [-6.04, 1.16, 20.45], [-8.05, 0.0, 23.57], [-8.05, 2.32, 24.83], [-8.05, 2.32, 27.62], [-8.05, 0.0, 28.89], [-6.04, 1.16, 32.01], [-8.05, 0.0, 33.27], [-8.04, 6.97, 36.05], [-6.03, 1.14, 37.36], [-10.06, 3.49, 6.67], [-10.06, 5.82, 7.94], [-10.06, 5.81, 10.73], [-10.06, 3.49, 12.0], [-8.05, 4.65, 15.12], [-10.06, 3.49, 16.39], [-10.06, 3.49, 19.18], [-8.05, 4.65, 20.45], [-10.06, 3.49, 23.57], [-10.06, 5.81, 24.83], [-10.06, 5.81, 27.62], [-10.06, 3.49, 28.89], [-8.05, 4.65, 32.01], [-10.07, 3.49, 33.26], [-10.09, 3.48, 36.03], [-8.09, 4.64, 37.28], [-4.02, 0.01, 6.67], [-4.02, 2.33, 7.94], [-4.03, 2.32, 10.73], [-4.03, 0.0, 12.0], [-2.01, 1.16, 15.12], [-4.03, 0.0, 16.39], [-4.03, 0.0, 19.18], [-2.01, 1.16, 20.45], [-4.03, 0.0, 23.57], [-4.03, 2.32, 24.83], [-4.03, 2.32, 27.62], [-4.03, 0.0, 28.89], [-2.01, 1.16, 32.01], [-4.03, -0.0, 33.27], [-4.02, 6.97, 36.06], [-2.0, 1.19, 37.27], [-6.03, 3.49, 6.67], [-6.03, 5.82, 7.94], [-6.04, 5.81, 10.73], [-6.04, 3.49, 12.0], [-4.03, 4.65, 15.12], [-6.04, 3.49, 16.39], [-6.04, 3.49, 19.18], [-4.03, 4.65, 20.45], [-6.04, 3.49, 23.57], [-6.04, 5.81, 24.83], [-6.04, 5.81, 27.62], [-6.04, 3.49, 28.89], [-4.03, 4.65, 32.01], [-6.03, 3.48, 33.3], [-6.04, 3.48, 36.1], [-4.02, 4.66, 37.35], [-12.07, 0.01, 6.67], [-12.07, 2.33, 7.94], [-12.08, 2.32, 10.73], [0.0, 0.0, 12.0], [-10.06, 1.16, 15.12], [0.0, 0.0, 16.39], [0.0, 0.0, 19.18], [-10.06, 1.16, 20.45], [0.0, 0.0, 23.57], [-12.08, 2.32, 24.83], [-12.08, 2.32, 27.62], [0.0, 0.0, 28.89], [-10.06, 1.16, 32.01], [-12.07, 6.97, 33.29], [-12.06, 6.98, 36.09], [-10.04, 1.17, 37.34], [-2.01, 3.49, 6.67], [-2.01, 5.82, 7.94], [-2.01, 5.81, 10.73], [-2.01, 3.49, 12.0], [0.0, 4.65, 15.12], [-2.01, 3.49, 16.39], [-2.01, 3.49, 19.18], [0.0, 4.65, 20.45], [-2.01, 3.49, 23.57], [-2.01, 5.81, 24.83], [-2.01, 5.81, 27.62], [-2.01, 3.49, 28.89], [0.0, 4.65, 32.01], [-2.02, 3.49, 33.27], [-2.02, 3.51, 36.04], [-0.01, 4.63, 37.34], [-9.65, 2.83, 60.5], [-4.39, 5.37, 60.49], [-9.04, 5.26, 59.2], [-5.02, 6.42, 59.36], [-6.44, 5.47, 59.35], [-7.62, 2.74, 59.32], [-4.39, 5.42, 58.12], [-9.69, 2.78, 58.13], [-7.69, 5.11, 56.84], [-6.35, 3.11, 56.84], [-7.03, 0.62, 55.7], [-7.03, 4.11, 55.65], [-8.39, 3.12, 55.67], [-5.66, 5.1, 55.65], [-6.36, 3.11, 54.46], [-7.7, 5.11, 54.46], [-9.71, 2.78, 53.25], [-4.34, 5.44, 53.25], [-9.04, 5.27, 52.06], [-5.02, 6.43, 52.06], [-6.37, 5.42, 52.06], [-7.69, 2.8, 52.05], [-4.35, 5.43, 50.87], [-9.71, 2.78, 50.87], [-7.7, 5.11, 49.65], [-6.35, 3.11, 49.65], [-7.03, 0.62, 48.46], [-7.03, 4.11, 48.46], [-8.38, 3.1, 48.46], [-5.67, 5.12, 48.46], [-6.36, 3.11, 47.27], [-7.7, 5.11, 47.27], [-9.71, 2.78, 46.05], [-4.34, 5.44, 46.05], [-9.04, 5.28, 44.84], [-5.01, 6.43, 44.87], [-6.38, 5.44, 44.87], [-7.68, 2.78, 44.85], [-4.34, 5.43, 43.68], [-9.71, 2.79, 43.68], [-7.63, 5.13, 42.5], [-6.38, 3.12, 42.42], [-7.03, 0.68, 41.31], [-7.02, 4.16, 41.23], [-8.45, 3.21, 41.23], [-5.6, 5.11, 41.24], [-6.43, 3.16, 40.04], [-7.65, 5.27, 40.15], [-1.6, 5.16, 60.5], [-8.42, 0.72, 60.49], [-0.99, 0.61, 59.2], [-9.04, 1.78, 59.36], [-10.47, 0.82, 59.35], [-11.65, 5.06, 59.32], [-8.42, 0.77, 58.12], [-1.64, 5.11, 58.13], [-11.72, 0.46, 56.84], [-10.37, 5.44, 56.84], [-11.05, 2.95, 55.7], [-11.05, 6.43, 55.65], [-0.34, 5.44, 55.67], [-9.69, 0.45, 55.65], [-10.39, 5.43, 54.46], [-11.73, 0.46, 54.46], [-1.66, 5.11, 53.25], [-8.37, 0.79, 53.25], [-0.99, 0.62, 52.06], [-9.04, 1.78, 52.06], [-10.4, 0.77, 52.06], [-11.71, 5.12, 52.05], [-8.37, 0.78, 50.87], [-1.66, 5.11, 50.87], [-11.72, 0.46, 49.65], [-10.38, 5.44, 49.65], [-11.05, 2.95, 48.46], [-11.05, 6.43, 48.46], [-0.33, 5.42, 48.46], [-9.7, 0.47, 48.46], [-10.39, 5.43, 47.27], [-11.73, 0.46, 47.27], [-1.66, 5.11, 46.05], [-8.37, 0.79, 46.05], [-0.99, 0.62, 44.84], [-9.04, 1.79, 44.87], [-10.41, 0.79, 44.87], [-11.7, 5.11, 44.85], [-8.37, 0.79, 43.67], [-1.66, 5.1, 43.68], [-11.7, 0.45, 42.42], [-10.39, 5.43, 42.41], [-11.05, 2.94, 41.31], [-11.05, 6.43, 41.18], [-0.37, 5.43, 41.21], [-9.66, 0.46, 41.19], [-10.41, 5.39, 40.05], [-11.7, 0.49, 40.06], [-5.62, 0.51, 60.5], [-0.36, 3.05, 60.49], [-5.02, 2.94, 59.2], [-0.99, 4.1, 59.36], [-2.41, 3.14, 59.35], [-3.6, 0.41, 59.32], [-0.37, 3.1, 58.12], [-5.66, 0.46, 58.13], [-3.67, 2.79, 56.84], [-2.32, 0.79, 56.84], [-3.0, 5.27, 55.7], [-3.0, 1.78, 55.65], [-4.37, 0.79, 55.67], [-1.63, 2.78, 55.65], [-2.33, 0.78, 54.46], [-3.68, 2.78, 54.46], [-5.68, 0.46, 53.25], [-0.32, 3.11, 53.25], [-5.01, 2.95, 52.06], [-0.99, 4.11, 52.06], [-2.35, 3.1, 52.06], [-3.66, 0.47, 52.05], [-0.32, 3.11, 50.87], [-5.69, 0.46, 50.87], [-3.67, 2.78, 49.65], [-2.33, 0.79, 49.65], [-3.0, 5.27, 48.46], [-3.0, 1.78, 48.46], [-4.36, 0.77, 48.46], [-1.65, 2.8, 48.46], [-2.33, 0.78, 47.27], [-3.68, 2.78, 47.27], [-5.68, 0.46, 46.05], [-0.32, 3.11, 46.05], [-5.02, 2.95, 44.84], [-0.99, 4.11, 44.87], [-2.35, 3.11, 44.87], [-3.65, 0.46, 44.87], [-0.32, 3.11, 43.68], [-5.7, 0.46, 43.69], [-3.65, 2.77, 42.43], [-2.37, 0.76, 42.49], [-3.0, 5.21, 41.32], [-3.0, 1.73, 41.23], [-4.43, 0.78, 41.25], [-1.58, 2.68, 41.23], [-2.38, 0.62, 40.16], [-3.62, 2.74, 40.06]], "largest_force_eV_per_A": 0.135}, "run_times": ["structure search with the learned potential PET-MAD and D3 (240 atoms): 1,155 s on 16 vCPUs (AMD EPYC).", "r²SCAN+rVV10 potentials and edges of a bulk crystal in our DFT code, 2 runs (8 atoms): 7 s each on 16 vCPUs (AMD EPYC, Intel Xeon).", "HSE06 band edges of a bulk crystal in our DFT code, 2 runs (8 atoms): 8 to 10 s each on 16 vCPUs (AMD EPYC).", "r²SCAN+rVV10 relaxation of a slab in our DFT code, 3 runs (96 to 240 atoms): 81 to 2,505 s each on 16 vCPUs (AMD EPYC, Intel Xeon).", "r²SCAN+rVV10 single point of a slab in our DFT code (240 atoms): 400 s on 60 vCPUs (Intel Xeon).", "r²SCAN+rVV10 single point of a slab in our DFT code, 2 runs (96 to 144 atoms): 95 to 207 s each on 16 vCPUs (Intel Xeon)."]}